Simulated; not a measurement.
{"formula": "Ti5Sb3Se", "space_group": "P6_3/mcm", "property": "plasma frequency and Fermi velocity", "method": {"name": "r²SCAN", "program": "The DFT code and BoltzTraP2 26.3.1", "known_error": "In our tests on 28 metals, its plasma frequencies missed the measured ones by 13% in the median and were mostly too high, most of all in the magnets Fe and FeSn, at 1.7 and 2.6 times the measured."}, "notes": ["BoltzTraP2 interpolated the bands from 360 irreducible k-points. The sums over the Fermi surface are at 300 K, without spin–orbit coupling. The plasma frequency is Drude's, unscreened. All electrons are taken to have one mean free path λ, which isn't calculated. Correlations that make electrons heavier are left out.", "These are the figures of the magnetic order that is given, and can change much with that order."], "caution": "The crystal's structure or ground state is in some doubt; see the notes after the results.", "values": {"plasma_frequency_eV": 2.6, "rms_fermi_velocity_1e5_m_per_s": 2.47, "resistivity_times_mean_free_path_1e-16_ohm_m2": 19.8, "lowest_plasma_frequency_eV": 2.38, "highest_plasma_frequency_eV": 2.99, "resistivity_times_mean_free_path_along_best_axis_1e-16_ohm_m2": 15.5, "resistivity_times_mean_free_path_along_worst_axis_1e-16_ohm_m2": 23.0, "spin_polarisation_of_current_percent": 7}, "structure": {"cell": {"a": 8.089, "c": 5.842}, "sites": [["Ti", "4d", "1/3", "2/3", 0], ["Ti", "6g", 0.2599, 0, 0.25], ["Sb", "6g", 0.6021, 0, 0.25], ["Se", "2b", 0, 0, 0]], "relaxed_in": "r²SCAN", "starting_structure": "a guess, made by putting other elements into another crystal's structure, and relaxing or resizing it with learned potentials"}, "ground_state": {"method": "r²SCAN", "program": "dft", "energy_above_hull_meV_per_atom": 64, "magnetic_order": "ferromagnetic", "kind_of_order_is_decided_in_this_method": false}, "notes_on_the_results": {"notes": ["The plasma frequency is 2.38 eV in the ab plane and 2.99 along c, with a root mean square of 2.60.", "The resistivity times λ is 23.0 × 10⁻¹⁶ Ω m² in the ab plane and 15.5 along c, with a harmonic mean of 19.8.", "The mean plasma frequency is 1.90 eV for the majority spin and 1.78 eV for the minority spin, which add in squares. In these sums the two spins have 0.34 and 0.44 states per eV and atom, with root-mean-square velocities of 2.73 and 2.24 × 10⁵ m/s. With one relaxation time, the current's spin polarisation is 7%, in favour of the majority spin.", "The remaining notes are on the crystal's structure and ground state.", "The magnetic order is undecided, since the lowest states are too close to rank with confidence. DFT often gives a metal weak moments that the real one lacks, so this one's may not be real."]}, "run_times": {"this_property": ["r²SCAN single point with band energies, 10 runs (18 atoms, 324 k-points, spin-polarised): from 23 s (bands at 35 k-points) to 1.8 min (bands at 320 k-points) on 16 vCPUs, summing to 11 min.", "BoltzTraP2, band interpolation and Boltzmann transport, 4 runs (18 atoms): from 3 s (25 bands, 35 irreducible k-points) to 6 s (25 bands, 360 irreducible k-points) on 4 vCPUs (AMD EPYC), summing to 19 s.", "Together these used 2.9 vCPU-hours."]}}